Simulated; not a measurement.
{"formula": "CsRb2PdCl5", "space_group": "P4/mbm", "property": "Bader charges", "method": {"name": "r²SCAN+rVV10, with Bader's analysis of the density", "program": "our DFT code", "known_error": "In our tests on over 100 crystals, our DFT code's and VASP's mean charges of an element differed by 0.01 e in the median, and by about 0.3 e at most, in perchlorates, where our DFT code's match a calculation with all the electrons."}, "notes": ["Sites are numbered by element in the order of the structure's list, and are given only where an element's atoms differ by 0.05 e or more.", "A Bader charge is not an oxidation state: in a salt it's usually smaller, and in an alloy it also counts how the atoms share the space.", "Our own script averages the atoms' charges, and gives any maximum of the density on a bond between two like atoms of a non-metal or metalloid to those atoms.", "The remaining notes are on the crystal's structure and ground state.", "In our tests on compounds of Rh, Ir, Pd, Pt or Au with oxygen or a halogen, the gap in r²SCAN+rVV10 was typically 30 to 50% narrower than HSE06's, which may itself be too wide."], "structure": {"cell": {"a": 8.603, "c": 7.458}, "sites": [["Cs", "2a", 0, 0, 0], ["Rb", "4h", 0.1646, 0.6646, 0.5], ["Pd", "2d", 0, 0.5, 0], ["Cl", "2b", 0, 0, 0.5], ["Cl", "8k", 0.3645, 0.8645, 0.2162]], "relaxed_in": "r²SCAN+rVV10", "starting_structure": "a guess, made by putting other elements into another crystal's structure, and relaxing or resizing it with learned potentials"}, "values": {"mean_charges_e": {"Cs": 0.88, "Rb": 0.85, "Pd": 0.64, "Cl": -0.65}, "charges_of_unlike_sites_e": {"Cl1": -0.84, "Cl2": -0.6}, "mean_basin_volumes_Å3": {"Cs": 39.6, "Rb": 26.0, "Pd": 23.1, "Cl": 32.3}}, "ground_state": {"method": "r²SCAN+rVV10", "program": "our DFT code", "energy_above_hull_meV_per_atom": 0, "magnetic_order": "none"}, "run_times": {"this_property": ["Our DFT code, r²SCAN+rVV10 single point with Bader charges (18 atoms, 72 k-points): 43 s on 4 vCPUs (Intel Xeon)."]}}